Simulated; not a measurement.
{"series": "Wet etching of GeH₂(GeH₃)–GeH₃ by HF", "what_changes": "the number of explicit waters", "about": "These values are gathered from the members' own records, and the series may have further members that aren't given here. A pair of members is compared in the methods that have both. The methods disagree on it if two put it in opposite orders, each by more than any stated margin, and it's otherwise too close to tell if one is within that margin. Signs are counted likewise. A percentage is null where the mean size is within the margin. Agreement between methods doesn't show that they're right.", "quantities": [{"quantity": "the free-energy barrier at 25 °C, in kJ/mol, as the largest rise from the separate reactants, their complex or an intermediate", "methods_and_checks": ["Each cluster is a free molecule, whose name gives the bond that breaks after a dash, or as atoms 1 and 2 of its SMILES, and one step's rate isn't a film's etch rate. The functionals' values are def2-TZVPD single points by PySCF 2.15.1, in SMD water unless another continuum is named, on B3LYP-D4's structures, which a learned potential proposed, and with B3LYP-D4's vibrations. Any CCSD(T) is Psi4 1.11's DLPNO, with MP2's correction to the basis limit and ωB97M-V's solvation. The separate reactants are the cluster alone, and the etchant with its waters, each at 1 mol/L but for water, which is pure. Every method's barrier is along the path whose top is the lowest found by ωB97M-V, though it may start from a minimum beside that path, and every method's highest free energy is on that same path, which needn't be the lowest by the other methods. These calculations missed their check against measurements. ωB97M-V's barriers are 13 kJ/mol (17%) off on average for molecules in water, and order 49 of 53 clearly different pairs rightly, but its differences are about as far off as the measured ones are large. Against films' etch rates it's 27 kJ/mol (30%) off for Si, Ge and their compounds, and 44 (54%) too low for metals' oxides. It orders only 24 of 35 clear pairs of films rightly, and wrongly makes nitride faster than silica in dilute HF, and Ge slower than Si in H₂O₂."], "members": [{"member": "no further water molecules", "note": "Direct.", "ωB97M-V": 193.7, "PBE0-D3(BJ)": 193.9, "r²SCAN-D4": 183.1, "LC-ωPBE-D3(BJ)": 195.8, "CCSD(T)": 208.9, "ωB97M-V in C-PCM": 213.7}, {"member": "1 further water molecule", "note": "Direct.", "ωB97M-V": 201.1, "PBE0-D3(BJ)": 199.4, "r²SCAN-D4": 189.5, "LC-ωPBE-D3(BJ)": 203.0, "ωB97M-V in C-PCM": 226.5}, {"member": "2 further water molecules", "note": "Direct.", "ωB97M-V": 173.1, "PBE0-D3(BJ)": 171.3, "r²SCAN-D4": 164.3, "LC-ωPBE-D3(BJ)": 184.3, "ωB97M-V in C-PCM": 199.7}, {"member": "3 further water molecules", "note": "Direct.", "ωB97M-V": 159.7, "PBE0-D3(BJ)": 163.4, "r²SCAN-D4": 153.8, "LC-ωPBE-D3(BJ)": 170.1, "CCSD(T)": 179.1, "ωB97M-V in C-PCM": 172.4}, {"member": "4 further water molecules", "note": "Direct. Its record lists a doubt.", "ωB97M-V": 152.4, "PBE0-D3(BJ)": 158.8, "r²SCAN-D4": 147.5, "LC-ωPBE-D3(BJ)": 163.0, "ωB97M-V in C-PCM": 162.6}, {"member": "6 further water molecules", "note": "Direct.", "ωB97M-V": 154.5, "PBE0-D3(BJ)": 163.4, "r²SCAN-D4": 152.4, "LC-ωPBE-D3(BJ)": 168.4, "ωB97M-V in C-PCM": 166.7}], "agreement": {"margin": 4.0, "all methods": {"on_each_member's_sign": {"agree": 6, "disagree": 0}, "on_each_pair's_order": {"agree": 13, "disagree": 0, "too_close_to_tell": 2}}, "PBE0-D3(BJ) against ωB97M-V": {"on_each_member's_sign": {"agree": 6, "disagree": 0}, "on_each_pair's_order": {"agree": 13, "disagree": 0, "too_close_to_tell": 2}, "mean_difference": 2.62, "mean_absolute_difference_as_percent_of_the_mean_size": 2.2, "mean_absolute_difference_in_changes_between_members_as_percent_of_their_mean_size": 21.7}, "r²SCAN-D4 against ωB97M-V": {"on_each_member's_sign": {"agree": 6, "disagree": 0}, "on_each_pair's_order": {"agree": 13, "disagree": 0, "too_close_to_tell": 2}, "mean_difference": -7.32, "mean_absolute_difference_as_percent_of_the_mean_size": 4.2, "mean_absolute_difference_in_changes_between_members_as_percent_of_their_mean_size": 18.0}, "LC-ωPBE-D3(BJ) against ωB97M-V": {"on_each_member's_sign": {"agree": 6, "disagree": 0}, "on_each_pair's_order": {"agree": 13, "disagree": 0, "too_close_to_tell": 2}, "mean_difference": 8.35, "mean_absolute_difference_as_percent_of_the_mean_size": 4.8, "mean_absolute_difference_in_changes_between_members_as_percent_of_their_mean_size": 23.4}, "ωB97M-V in C-PCM against ωB97M-V": {"on_each_member's_sign": {"agree": 6, "disagree": 0}, "on_each_pair's_order": {"agree": 14, "disagree": 0, "too_close_to_tell": 1}, "mean_difference": 17.8, "mean_absolute_difference_as_percent_of_the_mean_size": 10.4, "mean_absolute_difference_in_changes_between_members_as_percent_of_their_mean_size": 34.4}, "CCSD(T) against ωB97M-V": {"on_each_member's_sign": {"agree": 2, "disagree": 0}, "on_each_pair's_order": {"agree": 1, "disagree": 0}, "mean_difference": 17.3, "mean_absolute_difference_as_percent_of_the_mean_size": 9.8, "mean_absolute_difference_in_changes_between_members_as_percent_of_their_mean_size": 12.4}}}, {"quantity": "the path's highest free energy above the separate reactants at 25 °C, in kJ/mol", "methods_and_checks": ["Each cluster is a free molecule, whose name gives the bond that breaks after a dash, or as atoms 1 and 2 of its SMILES, and one step's rate isn't a film's etch rate. The functionals' values are def2-TZVPD single points by PySCF 2.15.1, in SMD water unless another continuum is named, on B3LYP-D4's structures, which a learned potential proposed, and with B3LYP-D4's vibrations. Any CCSD(T) is Psi4 1.11's DLPNO, with MP2's correction to the basis limit and ωB97M-V's solvation. The separate reactants are the cluster alone, and the etchant with its waters, each at 1 mol/L but for water, which is pure. Every method's barrier is along the path whose top is the lowest found by ωB97M-V, though it may start from a minimum beside that path, and every method's highest free energy is on that same path, which needn't be the lowest by the other methods. These calculations missed their check against measurements. ωB97M-V's barriers are 13 kJ/mol (17%) off on average for molecules in water, and order 49 of 53 clearly different pairs rightly, but its differences are about as far off as the measured ones are large. Against films' etch rates it's 27 kJ/mol (30%) off for Si, Ge and their compounds, and 44 (54%) too low for metals' oxides. It orders only 24 of 35 clear pairs of films rightly, and wrongly makes nitride faster than silica in dilute HF, and Ge slower than Si in H₂O₂."], "members": [{"member": "no further water molecules", "ωB97M-V": 193.7, "PBE0-D3(BJ)": 193.9, "r²SCAN-D4": 183.1, "LC-ωPBE-D3(BJ)": 195.8, "CCSD(T)": 208.9, "ωB97M-V in C-PCM": 213.7}, {"member": "1 further water molecule", "ωB97M-V": 201.1, "PBE0-D3(BJ)": 199.4, "r²SCAN-D4": 189.5, "LC-ωPBE-D3(BJ)": 203.0, "ωB97M-V in C-PCM": 226.5}, {"member": "2 further water molecules", "ωB97M-V": 173.1, "PBE0-D3(BJ)": 171.3, "r²SCAN-D4": 164.3, "LC-ωPBE-D3(BJ)": 184.3, "ωB97M-V in C-PCM": 199.7}, {"member": "3 further water molecules", "ωB97M-V": 159.7, "PBE0-D3(BJ)": 163.4, "r²SCAN-D4": 153.8, "LC-ωPBE-D3(BJ)": 170.1, "CCSD(T)": 179.1, "ωB97M-V in C-PCM": 172.4}, {"member": "4 further water molecules", "ωB97M-V": 152.4, "PBE0-D3(BJ)": 158.8, "r²SCAN-D4": 147.5, "LC-ωPBE-D3(BJ)": 163.0, "ωB97M-V in C-PCM": 162.6}, {"member": "6 further water molecules", "ωB97M-V": 154.5, "PBE0-D3(BJ)": 163.4, "r²SCAN-D4": 152.4, "LC-ωPBE-D3(BJ)": 168.4, "ωB97M-V in C-PCM": 166.7}], "agreement": {"margin": 4.0, "all methods": {"on_each_member's_sign": {"agree": 6, "disagree": 0}, "on_each_pair's_order": {"agree": 13, "disagree": 0, "too_close_to_tell": 2}}, "PBE0-D3(BJ) against ωB97M-V": {"on_each_member's_sign": {"agree": 6, "disagree": 0}, "on_each_pair's_order": {"agree": 13, "disagree": 0, "too_close_to_tell": 2}, "mean_difference": 2.62, "mean_absolute_difference_as_percent_of_the_mean_size": 2.2, "mean_absolute_difference_in_changes_between_members_as_percent_of_their_mean_size": 21.7}, "r²SCAN-D4 against ωB97M-V": {"on_each_member's_sign": {"agree": 6, "disagree": 0}, "on_each_pair's_order": {"agree": 13, "disagree": 0, "too_close_to_tell": 2}, "mean_difference": -7.32, "mean_absolute_difference_as_percent_of_the_mean_size": 4.2, "mean_absolute_difference_in_changes_between_members_as_percent_of_their_mean_size": 18.0}, "LC-ωPBE-D3(BJ) against ωB97M-V": {"on_each_member's_sign": {"agree": 6, "disagree": 0}, "on_each_pair's_order": {"agree": 13, "disagree": 0, "too_close_to_tell": 2}, "mean_difference": 8.35, "mean_absolute_difference_as_percent_of_the_mean_size": 4.8, "mean_absolute_difference_in_changes_between_members_as_percent_of_their_mean_size": 23.4}, "ωB97M-V in C-PCM against ωB97M-V": {"on_each_member's_sign": {"agree": 6, "disagree": 0}, "on_each_pair's_order": {"agree": 14, "disagree": 0, "too_close_to_tell": 1}, "mean_difference": 17.8, "mean_absolute_difference_as_percent_of_the_mean_size": 10.4, "mean_absolute_difference_in_changes_between_members_as_percent_of_their_mean_size": 34.4}, "CCSD(T) against ωB97M-V": {"on_each_member's_sign": {"agree": 2, "disagree": 0}, "on_each_pair's_order": {"agree": 1, "disagree": 0}, "mean_difference": 17.3, "mean_absolute_difference_as_percent_of_the_mean_size": 9.8, "mean_absolute_difference_in_changes_between_members_as_percent_of_their_mean_size": 12.4}}}]}